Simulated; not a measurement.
{"formula": "LaAu5In", "space_group": "P4/nmm", "property": "Bader charges", "method": {"name": "r²SCAN, with Bader's analysis of the density", "program": "our DFT code", "known_error": "In our tests on over 100 crystals, our DFT code's and VASP's mean charges of an element differed by 0.01 e in the median, and by about 0.3 e at most, in perchlorates, where our DFT code's match a calculation with all the electrons."}, "notes": ["Sites are numbered by element in the order of the structure's list, and are given only where an element's atoms differ by 0.05 e or more.", "A Bader charge is not an oxidation state: in a salt it's usually smaller, and in an alloy it also counts how the atoms share the space.", "Our own script averages the atoms' charges, and gives any maximum of the density on a bond between two like atoms of a non-metal or metalloid to those atoms.", "Electrons between the atoms, as in an electride, count as an atom's unless the density has a maximum there.", "The values leave out spin–orbit coupling."], "structure": {"origin_choice": 2, "cell": {"a": 7.234, "c": 5.499}, "sites": [["La", "2c", 0.25, 0.25, 0.2422], ["Au", "2a", 0.75, 0.25, 0], ["Au", "8j", 0.056, 0.056, 0.7479], ["In", "2b", 0.75, 0.25, 0.5]], "relaxed_in": "r²SCAN", "starting_structure": "a guess, made by putting other elements into another crystal's structure, and relaxing or resizing it with learned potentials"}, "values": {"mean_charges_e": {"La": 1.73, "Au": -0.52, "In": 0.87}, "charges_of_unlike_sites_e": {"Au1": -0.34, "Au2": -0.57}, "mean_basin_volumes_Å3": {"La": 20.9, "Au": 21.4, "In": 16.0}}, "ground_state": {"method": "r²SCAN", "program": "our DFT code", "energy_above_hull_meV_per_atom": 0, "magnetic_order": "none"}, "run_times": {"this_property": ["Our DFT code, r²SCAN single point with Bader charges (14 atoms, 300 k-points): 75 s on 4 vCPUs (Intel Xeon)."]}}